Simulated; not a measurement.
{"formula": "PbSbO2At", "space_group": "Cmcm", "property": "orbital make-up of the electronic states", "method": {"name": "r²SCAN, with Löwdin's projections of the states", "program": "our DFT code", "known_error": "In our tests on 61 crystals, our DFT code and VASP agreed within 0.05 eV on a centre and 1 point on a share nine times in ten, but another choice of orbitals often changes a share by 10 to 60% of itself, and typically moves a centre by 0.1 eV, or by 0.3 for an early metal's d and 0.7 for a metal's p."}, "notes": ["Our DFT code projects the states on free atoms' orbitals, made orthogonal by Löwdin's method, and our own script averages over energy, so counts and shares are approximate.", "A shell's centre is the mean energy of the middle 80% of its filled states, over all its element's atoms, and its marks are the means around their 10% and 90% points. Its count includes its share of the bonds, so a formally empty shell has one too.", "What a shell has below the lowest energy that is counted, as in the 2s bands of N, O and F, is left out, so its count can be short.", "Energies are from the valence-band top, and states are counted down to −12 eV, or −17 for Pb 6s and Sb 5s. A shell may have gaps between its marks, so its centre is a mean and needn't be a level. Weight in a distant band can pull a mark far out, and the centre too.", "The shares of the highest filled and the lowest empty state are means over any states that are degenerate with them. Those within 0.3 eV can differ, since a flatter band nearby can outweigh that state.", "The rest of the states lies in shells that aren't named, such as most elements' outer s, or in no orbital, as between the atoms.", "These states are calculated without spin–orbit coupling, which would split At 6p, Pb 6p and Sb 5p.", "The remaining notes are on the crystal's structure and ground state.", "Nearly all the compounds of At from which the hull is built are copies of like elements' compounds, so a missing competing phase is likelier than usual.", "Spin–orbit coupling, left out unless a result names it, is strong in At. In our r²SCAN tests it raised four astatides' formation energies by 0.2 eV per At atom, lowered KAtF₄'s by as much, and narrowed the astatides' gaps by up to 0.9 eV.", "The gap in r²SCAN is typically 20 to 30% too narrow, by our tests.", "With spin–orbit coupling a gap in r²SCAN is usually too narrow, so it needn't be nearer the real one than the gap without."], "structure": {"cell": {"a": 5.856, "b": 14.081, "c": 5.586}, "sites": [["Pb", "4c", 0, 0.0982, 0.25], ["Sb", "4c", 0, 0.4325, 0.25], ["O", "8e", 0.2805, 0, 0], ["At", "4c", 0, 0.757, 0.25]], "relaxed_in": "r²SCAN", "starting_structure": "a guess, made by putting other elements into another crystal's structure, with its cell estimated from like compounds, by learned potentials and a fit to DFT's volumes"}, "values": {"filled_shells": {"Pb 6s": {"electrons_per_atom": 1.9, "centre_eV": -6.92, "lower_mark_eV": -8.6, "upper_mark_eV": -1.6}, "Pb 6p": {"electrons_per_atom": 1.1, "centre_eV": -3.42, "lower_mark_eV": -5.5, "upper_mark_eV": -1.4}, "Sb 5s": {"electrons_per_atom": 1.6, "centre_eV": -7.05, "lower_mark_eV": -9.9, "upper_mark_eV": -0.8}, "Sb 5p": {"electrons_per_atom": 1.6, "centre_eV": -4.1, "lower_mark_eV": -6.0, "upper_mark_eV": -1.3}, "O 2p": {"electrons_per_atom": 5.0, "centre_eV": -3.88, "lower_mark_eV": -7.3, "upper_mark_eV": -1.7}, "At 6p": {"electrons_per_atom": 5.3, "centre_eV": -1.56, "lower_mark_eV": -3.6, "upper_mark_eV": -0.4}}, "shares_within_0.3_eV_of_the_valence_band_top_percent": {"At 6p": 78, "O 2p": 10, "Sb 5s": 5, "Pb 6s": 3, "Sb 5p": 2, "Pb 6p": 1, "the rest": 1}, "shares_within_0.3_eV_of_the_conduction_band_bottom_percent": {"Pb 6p": 44, "Sb 5p": 33, "At 6p": 2, "O 2p": 2, "Sb 5s": 1, "the rest": 19}, "shares_of_the_highest_filled_state_percent": {"At 6p": 97, "O 2p": 1, "Pb 6s": 1, "the rest": 1}, "shares_of_the_lowest_empty_state_percent": {"Pb 6p": 40, "Sb 5p": 38, "the rest": 22}}, "ground_state": {"method": "r²SCAN", "program": "our DFT code", "energy_above_hull_meV_per_atom": 0, "magnetic_order": "none"}, "run_times": {"this_property": ["Our DFT code, r²SCAN single point with density of states (10 atoms, 5×5×5 k-mesh, 10×10×10 k-mesh for the density of states): 44 s on 16 vCPUs (Intel Xeon)."]}}